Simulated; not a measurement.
{"series": "Wet etching by OH⁻ with N(CH₃)₄⁺, with 3 further water molecules: Si–OSiH₃, with F or OSiH₃ on the centre", "what_changes": "the number of OSiH₃ groups on the centre", "about": "These values are gathered from the members' own records, and the series may have further members that aren't given here. A pair of members is compared in the methods that have both. The methods disagree on it if two put it in opposite orders, each by more than any stated margin, and it's otherwise too close to tell if one is within that margin. Signs are counted likewise. A percentage is null where the mean size is within the margin. Agreement between methods doesn't show that they're right.", "quantities": [{"quantity": "the free-energy barrier at 25 °C, in kJ/mol, as the largest rise from the separate reactants, their complex or an intermediate", "methods_and_checks": ["Each cluster is a free molecule, whose name gives the bond that breaks after a dash, or as atoms 1 and 2 of its SMILES, and one step's rate isn't a film's etch rate. The functionals' values are def2-TZVPD single points by PySCF 2.15.1, in SMD water unless another continuum is named, on B3LYP-D4's structures, which a learned potential proposed, and with B3LYP-D4's vibrations. Any CCSD(T) is Psi4 1.11's DLPNO, with MP2's correction to the basis limit and ωB97M-V's solvation. The separate reactants are the cluster alone, and the etchant with its waters, each at 1 mol/L but for water, which is pure. Every method's barrier is along the path whose top is the lowest found by ωB97M-V, though it may start from a minimum beside that path, and every method's highest free energy is on that same path, which needn't be the lowest by the other methods. These calculations missed their check against measurements. ωB97M-V's barriers are 13 kJ/mol (17%) off on average for molecules in water, and order 49 of 53 clearly different pairs rightly, but its differences are about as far off as the measured ones are large. Against films' etch rates it's 27 kJ/mol (30%) off for Si, Ge and their compounds, and 44 (54%) too low for metals' oxides. It orders only 24 of 35 clear pairs of films rightly, and wrongly makes nitride faster than silica in dilute HF, and Ge slower than Si in H₂O₂.", "Water's own path also runs in such a bath, so a barrier above water's doesn't mean that this etchant slows the step.", "The etchant's parts start together, and the cost of bringing them together from a dilute bath is left out."], "members": [{"member": "SiF₃–OSiH₃", "note": "Associative. Its zero leaves out the coming together of C₄H₁₂N⁺ and OH⁻ from a dilute bath, whose free energy is +6 kJ/mol by ωB97M-V at 1 mol/L, from three waters round each.", "ωB97M-V": 71.8, "PBE0-D3(BJ)": 68.9, "r²SCAN-D4": 60.1, "LC-ωPBE-D3(BJ)": 68.0, "ωB97M-V in C-PCM": 71.3}, {"member": "Si(OSiH₃)F₂–OSiH₃", "note": "Associative. Its zero leaves out the coming together of C₄H₁₂N⁺ and OH⁻ from a dilute bath, whose free energy is +6 kJ/mol by ωB97M-V at 1 mol/L, from three waters round each.", "ωB97M-V": 65.6, "PBE0-D3(BJ)": 58.1, "r²SCAN-D4": 56.1, "LC-ωPBE-D3(BJ)": 67.4, "ωB97M-V in C-PCM": 62.2}, {"member": "Si(OSiH₃)₂F–OSiH₃", "note": "Associative. Its zero leaves out the coming together of C₄H₁₂N⁺ and OH⁻ from a dilute bath, whose free energy is +6 kJ/mol by ωB97M-V at 1 mol/L, from three waters round each.", "ωB97M-V": 46.5, "PBE0-D3(BJ)": 43.1, "r²SCAN-D4": 40.5, "LC-ωPBE-D3(BJ)": 47.2, "ωB97M-V in C-PCM": 50.5}, {"member": "Si(OSiH₃)₃–OSiH₃", "note": "Associative. Its zero leaves out the coming together of C₄H₁₂N⁺ and OH⁻ from a dilute bath, whose free energy is +6 kJ/mol by ωB97M-V at 1 mol/L, from three waters round each.", "ωB97M-V": 49.3, "PBE0-D3(BJ)": 56.1, "r²SCAN-D4": 51.2, "LC-ωPBE-D3(BJ)": 53.2, "ωB97M-V in C-PCM": 48.3}], "agreement": {"margin": 4.0, "all methods": {"on_each_member's_sign": {"agree": 4, "disagree": 0}, "on_each_pair's_order": {"agree": 3, "disagree": 0, "too_close_to_tell": 3}}, "PBE0-D3(BJ) against ωB97M-V": {"on_each_member's_sign": {"agree": 4, "disagree": 0}, "on_each_pair's_order": {"agree": 4, "disagree": 0, "too_close_to_tell": 2}, "mean_difference": -1.75, "mean_absolute_difference_as_percent_of_the_mean_size": 8.8, "mean_absolute_difference_in_changes_between_members_as_percent_of_their_mean_size": 47.1}, "r²SCAN-D4 against ωB97M-V": {"on_each_member's_sign": {"agree": 4, "disagree": 0}, "on_each_pair's_order": {"agree": 4, "disagree": 0, "too_close_to_tell": 2}, "mean_difference": -6.32, "mean_absolute_difference_as_percent_of_the_mean_size": 12.5, "mean_absolute_difference_in_changes_between_members_as_percent_of_their_mean_size": 48.0}, "LC-ωPBE-D3(BJ) against ωB97M-V": {"on_each_member's_sign": {"agree": 4, "disagree": 0}, "on_each_pair's_order": {"agree": 4, "disagree": 0, "too_close_to_tell": 2}, "mean_difference": 0.65, "mean_absolute_difference_as_percent_of_the_mean_size": 4.4, "mean_absolute_difference_in_changes_between_members_as_percent_of_their_mean_size": 26.2}, "ωB97M-V in C-PCM against ωB97M-V": {"on_each_member's_sign": {"agree": 4, "disagree": 0}, "on_each_pair's_order": {"agree": 5, "disagree": 0, "too_close_to_tell": 1}, "mean_difference": -0.225, "mean_absolute_difference_as_percent_of_the_mean_size": 3.8, "mean_absolute_difference_in_changes_between_members_as_percent_of_their_mean_size": 24.6}}}, {"quantity": "the path's highest free energy above the separate reactants at 25 °C, in kJ/mol", "methods_and_checks": ["Each cluster is a free molecule, whose name gives the bond that breaks after a dash, or as atoms 1 and 2 of its SMILES, and one step's rate isn't a film's etch rate. The functionals' values are def2-TZVPD single points by PySCF 2.15.1, in SMD water unless another continuum is named, on B3LYP-D4's structures, which a learned potential proposed, and with B3LYP-D4's vibrations. Any CCSD(T) is Psi4 1.11's DLPNO, with MP2's correction to the basis limit and ωB97M-V's solvation. The separate reactants are the cluster alone, and the etchant with its waters, each at 1 mol/L but for water, which is pure. Every method's barrier is along the path whose top is the lowest found by ωB97M-V, though it may start from a minimum beside that path, and every method's highest free energy is on that same path, which needn't be the lowest by the other methods. These calculations missed their check against measurements. ωB97M-V's barriers are 13 kJ/mol (17%) off on average for molecules in water, and order 49 of 53 clearly different pairs rightly, but its differences are about as far off as the measured ones are large. Against films' etch rates it's 27 kJ/mol (30%) off for Si, Ge and their compounds, and 44 (54%) too low for metals' oxides. It orders only 24 of 35 clear pairs of films rightly, and wrongly makes nitride faster than silica in dilute HF, and Ge slower than Si in H₂O₂.", "Water's own path also runs in such a bath, so a barrier above water's doesn't mean that this etchant slows the step.", "The etchant's parts start together, and the cost of bringing them together from a dilute bath is left out."], "members": [{"member": "SiF₃–OSiH₃", "ωB97M-V": 30.2, "PBE0-D3(BJ)": 30.6, "r²SCAN-D4": 28.1, "LC-ωPBE-D3(BJ)": 31.3, "ωB97M-V in C-PCM": 37.4}, {"member": "Si(OSiH₃)F₂–OSiH₃", "ωB97M-V": 34.9, "PBE0-D3(BJ)": 38.6, "r²SCAN-D4": 34.1, "LC-ωPBE-D3(BJ)": 36.7, "ωB97M-V in C-PCM": 31.5}, {"member": "Si(OSiH₃)₂F–OSiH₃", "ωB97M-V": 41.8, "PBE0-D3(BJ)": 43.1, "r²SCAN-D4": 39.3, "LC-ωPBE-D3(BJ)": 41.9, "ωB97M-V in C-PCM": 49.0}, {"member": "Si(OSiH₃)₃–OSiH₃", "ωB97M-V": 49.3, "PBE0-D3(BJ)": 56.1, "r²SCAN-D4": 51.2, "LC-ωPBE-D3(BJ)": 53.2, "ωB97M-V in C-PCM": 48.3}], "agreement": {"margin": 4.0, "all methods": {"on_each_member's_sign": {"agree": 4, "disagree": 0}, "on_each_pair's_order": {"agree": 4, "disagree": 1, "too_close_to_tell": 1}}, "PBE0-D3(BJ) against ωB97M-V": {"on_each_member's_sign": {"agree": 4, "disagree": 0}, "on_each_pair's_order": {"agree": 6, "disagree": 0}, "mean_difference": 3.05, "mean_absolute_difference_as_percent_of_the_mean_size": 7.8, "mean_absolute_difference_in_changes_between_members_as_percent_of_their_mean_size": 33.6}, "r²SCAN-D4 against ωB97M-V": {"on_each_member's_sign": {"agree": 4, "disagree": 0}, "on_each_pair's_order": {"agree": 6, "disagree": 0}, "mean_difference": -0.875, "mean_absolute_difference_as_percent_of_the_mean_size": 4.7, "mean_absolute_difference_in_changes_between_members_as_percent_of_their_mean_size": 22.6}, "LC-ωPBE-D3(BJ) against ωB97M-V": {"on_each_member's_sign": {"agree": 4, "disagree": 0}, "on_each_pair's_order": {"agree": 6, "disagree": 0}, "mean_difference": 1.73, "mean_absolute_difference_as_percent_of_the_mean_size": 4.4, "mean_absolute_difference_in_changes_between_members_as_percent_of_their_mean_size": 18.8}, "ωB97M-V in C-PCM against ωB97M-V": {"on_each_member's_sign": {"agree": 4, "disagree": 0}, "on_each_pair's_order": {"agree": 4, "disagree": 1, "too_close_to_tell": 1}, "mean_difference": 2.5, "mean_absolute_difference_as_percent_of_the_mean_size": 12.0, "mean_absolute_difference_in_changes_between_members_as_percent_of_their_mean_size": 62.3}}}]}